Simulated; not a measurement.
{"formula": "La2Ni5Pt5", "space_group": "Pmmm", "property": "Bader charges", "method": {"name": "r²SCAN, with Bader's analysis of the density", "program": "our DFT code", "known_error": "In our tests on over 100 crystals, our DFT code's and VASP's mean charges of an element differed by 0.01 e in the median, and by about 0.3 e at most, in perchlorates, where our DFT code's match a calculation with all the electrons."}, "notes": ["Sites are numbered by element in the order of the structure's list, and are given only where an element's atoms differ by 0.05 e or more.", "A Bader charge is not an oxidation state: in a salt it's usually smaller, and in an alloy it also counts how the atoms share the space.", "Our own script averages the atoms' charges, and gives any maximum of the density on a bond between two like atoms of a non-metal or metalloid to those atoms.", "Electrons between the atoms, as in an electride, count as an atom's unless the density has a maximum there.", "The values leave out spin–orbit coupling.", "The remaining notes are on the crystal's structure and ground state.", "r²SCAN can give a metal moments that are too large, or that the real one lacks, and can choose the wrong order."], "caution": "The crystal's structure or ground state is in some doubt; see the notes after the results.", "structure": {"cell": {"a": 4.054, "b": 5.381, "c": 8.985}, "sites": [["La", "1a", 0, 0, 0], ["La", "1g", 0, 0.5, 0.5], ["Ni", "1d", 0.5, 0, 0.5], ["Ni", "2q", 0, 0, 0.3501], ["Ni", "2r", 0, 0.5, 0.168], ["Pt", "1f", 0.5, 0.5, 0], ["Pt", "4v", 0.5, 0.2481, 0.2593]], "relaxed_in": "r²SCAN", "starting_structure": "a guess, made by putting other elements into another crystal's structure, and relaxing or resizing it with learned potentials"}, "values": {"mean_charges_e": {"La": 1.68, "Ni": 0.05, "Pt": -0.72}, "charges_of_unlike_sites_e": {"La1": 1.71, "La2": 1.64, "Ni1": 0.03, "Ni2": 0.02, "Ni3": 0.1, "Pt1": -0.66, "Pt2": -0.74}, "mean_basin_volumes_Å3": {"La": 19.7, "Ni": 11.8, "Pt": 19.5}}, "ground_state": {"method": "r²SCAN", "program": "our DFT code", "energy_above_hull_meV_per_atom": 2, "magnetic_order": "antiferromagnetic", "kind_of_order_is_decided_in_this_method": false}, "notes_on_the_results": {"notes": ["The remaining notes are on the crystal's structure and ground state.", "The magnetic order is undecided, since the lowest states are too close to rank with confidence."]}, "run_times": {"this_property": ["Our DFT code, r²SCAN single point with Bader charges (24 atoms, 216 k-points, spin-polarised): 3.8 min on 16 vCPUs (AMD EPYC)."]}}